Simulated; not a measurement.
{"material": "perovskite SrZrO₃ with 6 Ba for Sr in 8 formula units, with its cations in a quasi-random order, stress-free", "wanted": "its energy against competing phases", "series": ["perovskite SrMO₃ with 6 Ba for Sr in 8 formula units, with its cations in a quasi-random order, stress-free: M changes", "perovskite SrZrO₃ with n times 1 Ba for Sr, with its cations in a quasi-random order, stress-free: the share changes", "perovskite SrZrO₃ with 6 M for Sr in 8 formula units, with its cations in a quasi-random order, stress-free: M changes"], "method": "Plane-wave PAW DFT in VASP 6.6.1 (a patched build, r10), at 0 K and without spin, in a neutral periodic cell, Sr₂Ba₆Zr₈O₂₄. It has a cutoff of 600 eV, mostly the GW potentials, a correction for Pulay stress, and 8 k-points, moved a quarter of a step off Γ. Its cations' order is the one in that cell whose pair correlations are nearest to a random alloy's. The learned potential PET-MAD searched for distortions from 34 shaken starts, and PBEsol relaxed its lowest 3 minima and went on from the lowest. As the cell repeats, its remaining Sr atoms form endless rows of sites under 4 Å apart. Each functional relaxed the atoms and the lattice itself, and went on downhill wherever a vibration at Γ was unstable, alone or with a strain, whose stiffness was taken from the learned potential. So only distortions with this cell's period were tried. Each other phase has its own search and relaxations, in a cell and on a k-mesh of its own. HSE06's energies are for the r²SCAN+rVV10 structures, as PBEsol's on a fine k-mesh plus the hybrid's change from it on a coarse one.", "definitions": "A formula unit is that of the undoped host, SrZrO₃, with its share of any added or missing atoms. Energies have no zero-point or thermal part, and no surfaces. A cell's framework is the bonds of the cations on Zr's sites, up to 1.3 times each one's mean length. The cell counts as its phase while it keeps most of the ideal framework's bonds, gains few others, and keeps roughly its shape, so it may be tilted, distorted, or rebuilt around a dopant. Coordinations are Hoppe's effective ones. Other compounds of these elements, which weren't tried, may lie lower.", "known_errors": ["These energies have no check against measurements for such oxides.", "In four cases, finer k-meshes moved these energies by up to 1.5 meV per formula unit (6% of that difference), and HSE06's by up to 4 meV (1% of that one).", "A doped cell is one arrangement, and not an average over them. So the arrangement, and the cell's shape, can decide the sign of a change, and of a trend with the share.", "The learned potential slightly favours polar forms. Of the first 135 cells that were searched again from another seed, two ended lower, by 1 and 4 meV per formula unit. "], "a_formula_unit_could_split_into": {"perovskite SrZrO₃": 0.25, "perovskite BaZrO₃": 0.75}, "its energy over the compounds into which it could split, in meV per formula unit": {"r²SCAN+rVV10": 47.5, "PBEsol": 39.2, "LDA": 43.3, "HSE06": 42.2, "methods_agree_on_the_sign": "yes"}, "each_phase_in_r²SCAN+rVV10": {"perovskite": {"space_group": "P2_1/m", "a_b_c_A": [4.162, 4.193, 4.162], "volume_per_formula_unit_A3": 72.64, "mean_bond_A_and_coordination": {"Ba": [2.917, 11.0], "Sr": [2.85, 10.5], "Zr": [2.098, 6.0]}, "framework's_bonds": {"ideal": 48, "lost": 0, "new": 0}, "largest_shift_from_an_ideal_site_A": 0.32, "HSE06_gap_eV": 4.9}, "perovskite SrZrO₃": {"space_group": "Pnma", "a_b_c_A": [4.103, 4.103, 4.095], "volume_per_formula_unit_A3": 68.93, "mean_bond_A_and_coordination": {"Sr": [2.671, 7.8], "Zr": [2.097, 6.0]}, "framework's_bonds": {"ideal": 24, "lost": 0, "new": 0}, "largest_shift_from_an_ideal_site_A": 0.45, "HSE06_gap_eV": 5.35}, "perovskite BaZrO₃": {"space_group": "I4/mcm", "a_b_c_A": [4.192, 4.197, 4.192], "volume_per_formula_unit_A3": 73.77, "mean_bond_A_and_coordination": {"Ba": [2.96, 11.9], "Zr": [2.098, 6.0]}, "framework's_bonds": {"ideal": 24, "lost": 0, "new": 0}, "largest_shift_from_an_ideal_site_A": 0.1, "HSE06_gap_eV": 4.75}}, "run_times": ["a search with the learned potential PET-MAD, 3 runs (20 to 40 atoms): 70 to 372 s each on 16 vCPUs (AMD EPYC, Intel Xeon).", "PBEsol relaxation in VASP, 4 runs (40 atoms): 487 to 828 s each on 32 vCPUs (AMD EPYC).", "PBEsol forces on displaced atoms in VASP, 5 runs (40 atoms): 1,658 to 2,012 s each on 32 vCPUs (AMD EPYC, Intel Xeon).", "r²SCAN+rVV10 relaxation in VASP, 3 runs (40 atoms): 907 to 2,481 s each on 32 vCPUs (AMD EPYC).", "PBEsol permittivity and Born charges by perturbation theory in VASP, 2 runs (40 atoms): 2,442 to 4,318 s each on 32 vCPUs (AMD EPYC).", "r²SCAN+rVV10 forces on displaced atoms in VASP, 5 runs (40 atoms): 996 to 1,905 s each on 32 vCPUs (AMD EPYC, Intel Xeon).", "r²SCAN+rVV10 relaxation under constant forces in VASP, 2 runs (40 atoms): 978 to 1,466 s each on 32 vCPUs (AMD EPYC).", "r²SCAN+rVV10 levels on a fine mesh in VASP (40 atoms): 1,061 s on 32 vCPUs (AMD EPYC).", "PBEsol relaxation under constant forces in VASP (40 atoms): 705 s on 32 vCPUs (AMD EPYC).", "PBEsol levels on a fine mesh in VASP, 2 runs (40 atoms): 835 to 839 s each on 32 vCPUs (AMD EPYC).", "LDA relaxation in VASP (40 atoms): 583 s on 32 vCPUs (AMD EPYC).", "LDA forces on displaced atoms in VASP, 2 runs (40 atoms): 597 to 1,729 s each on 32 vCPUs (AMD EPYC).", "LDA permittivity and Born charges by perturbation theory in VASP (40 atoms): 2,507 s on 32 vCPUs (Intel Xeon).", "LDA relaxation under constant forces in VASP (40 atoms): 354 s on 32 vCPUs (Intel Xeon).", "LDA levels on a fine mesh in VASP (40 atoms): 411 s on 32 vCPUs (Intel Xeon).", "HSE06 single point in VASP, 3 runs (20 to 40 atoms): 317 to 1,196 s each on 32 vCPUs (AMD EPYC).", "dielectric-dependent hybrid single point in VASP (40 atoms): 977 s on 32 vCPUs (AMD EPYC).", "PBEsol relaxation in VASP, 6 runs (20 atoms): 110 to 1,376 s each on 16 vCPUs (AMD EPYC, Intel Xeon).", "PBEsol forces on displaced atoms in VASP, 3 runs (20 atoms): 511 to 1,087 s each on 16 vCPUs (AMD EPYC, Intel Xeon).", "r²SCAN+rVV10 relaxation in VASP, 3 runs (20 atoms): 866 to 1,271 s each on 16 vCPUs (AMD EPYC, Intel Xeon).", "PBEsol permittivity and Born charges by perturbation theory in VASP, 2 runs (20 atoms): 721 to 784 s each on 16 vCPUs (AMD EPYC).", "r²SCAN+rVV10 forces on displaced atoms in VASP, 4 runs (20 atoms): 717 to 1,099 s each on 16 vCPUs (AMD EPYC, Intel Xeon).", "LDA relaxation in VASP, 2 runs (20 atoms): 265 to 296 s each on 16 vCPUs (AMD EPYC).", "LDA forces on displaced atoms in VASP, 3 runs (20 atoms): 176 to 689 s each on 16 vCPUs (AMD EPYC).", "PBEsol levels on a fine mesh in VASP, 2 runs (20 atoms): 147 to 223 s each on 16 vCPUs (AMD EPYC, Intel Xeon)."]}